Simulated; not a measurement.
{"formula": "HfTaMn4", "space_group": "P-3m1", "property": "Bader charges", "method": {"name": "r²SCAN, with Bader's analysis of the density", "program": "our DFT code", "known_error": "In our tests on over 100 crystals, our DFT code's and VASP's mean charges of an element differed by 0.01 e in the median, and by about 0.3 e at most, in perchlorates, where our DFT code's match a calculation with all the electrons."}, "notes": ["Sites are numbered by element in the order of the structure's list, and are given only where an element's atoms differ by 0.05 e or more.", "A Bader charge is not an oxidation state: in a salt it's usually smaller, and in an alloy it also counts how the atoms share the space.", "Our own script averages the atoms' charges, and gives any maximum of the density on a bond between two like atoms of a non-metal or metalloid to those atoms.", "Electrons between the atoms, as in an electride, count as an atom's unless the density has a maximum there.", "The values leave out spin–orbit coupling.", "The remaining notes are on the crystal's structure and ground state.", "A non-collinear magnetic order, of which none was calculated, may be lower.", "r²SCAN can give a metal moments that are too large, or that the real one lacks, and can choose the wrong order.", "r²SCAN's large moments on Mn made several metals' volumes over 5% too large in our tests."], "caution": "The crystal's structure or ground state is in some doubt; see the notes after the results.", "values": {"mean_charges_e": {"Hf": 1.22, "Ta": 0.48, "Mn": -0.43}, "charges_of_unlike_sites_e": {"Mn1": -0.62, "Mn2": -0.33, "Mn3": -0.41}, "mean_basin_volumes_Å3": {"Hf": 14.9, "Ta": 17.4, "Mn": 14.4}}, "structure": {"cell": {"a": 5.056, "c": 8.13}, "sites": [["Hf", "2d", "1/3", "2/3", 0.0716], ["Ta", "2d", "1/3", "2/3", 0.4356], ["Mn", "1a", 0, 0, 0], ["Mn", "1b", 0, 0, 0.5], ["Mn", "6i", 0.1713, 0.8287, 0.7451]], "relaxed_in": "r²SCAN", "starting_structure": "a guess, made by putting other elements into another crystal's structure, and relaxing or resizing it with learned potentials"}, "ground_state": {"method": "r²SCAN", "program": "our DFT code", "energy_above_hull_meV_per_atom": 7, "magnetic_order": "antiferromagnetic"}, "notes_on_the_results": {"notes": ["The remaining notes are on the crystal's structure and ground state.", "In its magnetic order, a distortion strains the crystal by up to 1.3% and shifts atoms by up to 0.08 Å, which is averaged out in the structure that is given."]}, "run_times": {"this_property": ["Our DFT code, r²SCAN single point with Bader charges (24 atoms, 240 k-points, spin-polarised): 2.3 min on 16 vCPUs (AMD EPYC)."]}}